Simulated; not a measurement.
{"material": "Fd-3m ZrW₂(100) on Fm-3m CdO(100)", "family": "metals on semiconductors and insulators", "design": {"substrate": "CdO", "film": "ZrW2", "fit": 1}, "method": "One abrupt interface between two stoichiometric slabs in vacuum, at 0 K, with the film strained to the substrate. Indices are on the axes of each space group's standard setting. Each crystal was relaxed beforehand in r²SCAN+rVV10 in VASP. The learned potential PET-MAD ranked its faces and endings, and with D3 chose the arrangement, and but for magnetic metals and some other magnets set the film's thinning and inner displacements and each slab's far face, which DFT holds as they are. r²SCAN+rVV10 in our DFT code (PAW, 480 eV, dipole correction) relaxed up to 6 Å on each side of the interface, and the same atoms of each slab alone, for up to three pairs of endings. The values are those of the pair with the highest work of separation less the cost of its two cuts, which is the potential's less what the bare slabs gain in DFT. Band edges are those of the unstrained bulk crystals in HSE06, plus any spin–orbit shift from r²SCAN in VASP, lined up by the atoms' potentials in each slab's middle, and followed to the interface along any field there.", "check_against_measurements": {"summary": "The barriers were compared with published measurements on 249 pairs, whatever face was measured and with a pair's two barriers related by its measured gap, and were 0.45 eV off for electrons and 0.53 for holes (root mean square), with the largest misses on wide gaps. Their differences between two substrates under one metal beat predicting none, though for electrons only narrowly without the gaps of over 5 eV, but those between two metals on one substrate didn't: they were 0.44 eV off against 0.38, though 70% of those measured at 0.2 eV or more had the right sign. The works were compared with those of 62 pairs, mostly from liquid drops on ceramics or glass and then raised by 28% (the median by which the solid metals' calculated surface energies exceed their liquids' measured surface tensions), and were 0.76 J/m² too high on average, most of all on nitrides, SiC and diamond, and their differences were worse than predicting none (1.04 against 0.54 J/m²). The dipole is unchecked. Where two metals' barriers were calculated to differ by 0.65 eV or more, the measured difference was typically a third of that, so a ranking of metals is the calculation's, and may not hold in real contacts. The 25 electron barriers that were calculated at 0.6 eV or less, with 1.5 eV or more for holes, were 0.5 eV too low on average. About a fifth of the library was added after this comparison: most of its magnets, ordered alloys and semimetals, every crystal of over 24 atoms, and those with Pr, Nd or a noble gas. Eleven electron barriers with those metals, seven of them Cr's, were then 0.77 eV off, or 0.43 without Cr on BN, which was 2.2 eV too low. Three more were stopped unfinished.", "properties": {"electron barrier": {"bar": "missed, with an error in a change of substrate of 0.63 eV, against a bar of 0.40 and 1.31 for predicting no change", "least_change_taken_as_resolved": "0.65 eV"}, "hole barrier": {"bar": "missed, with an error in a change of substrate of 0.80 eV, against a bar of 0.40 and 1.71 for predicting no change", "least_change_taken_as_resolved": "0.8 eV"}}, "failed": {"a barrier's change between two metals on one substrate": "an error of 0.44 eV, against a bar of 0.40 and 0.38 for predicting no change", "work of separation": "an error in a change of 1.04 J/m², against a bar of 0.45 and 0.54 for predicting no change"}}, "known_limit": "Against measurements of liquid metals on crystals with a gap, this method's works of separation did worse than predicting no change. They are those of ideal, clean faces, and can be many times the measured ones, above all on diamond, SiC and nitrides. Our DFT code often warns that a k-mesh, which is shifted off Γ, lacks the crystal's symmetry. For 107 bulk crystals with that warning, the HSE06 gaps were within 0.1 eV of VASP's. Its effect on the slabs is untested.", "warnings": ["Nothing tests how far the two crystals would react in time, or whether this interface could be grown. Other faces, endings or oxygen contents can give very different values."], "caution": "Some of these results are doubtful; see the notes after them.", "substrate": {"formula": "CdO", "space_group": "Fm-3m", "lattice_lengths_A": [4.706, 4.706, 4.706], "face": "(100)", "cells_in_the_ending": 1, "outer_planes_before_relaxing": "CdO, CdO at 2.4 Å", "on_the_relaxed_bare_face": "each element's outermost atom lies at a depth of 0.0 Å for O and 0.0 Å for Cd", "hse06_gap_eV": 0.88, "r2scan_rvv10_gap_without_spin_orbit_coupling_eV": 0.06, "spin_orbit_coupling_included": true, "bare_ionisation_energy_eV": 5.72, "bare_electron_affinity_eV": 4.84}, "film": {"formula": "ZrW2", "space_group": "Fd-3m", "lattice_lengths_A": [7.607, 7.607, 7.607], "face": "(100)", "cells_in_the_ending": 1, "outer_planes_before_relaxing": "Zr, W₂ at 1.0 Å, Zr at 1.9 Å, W₂ at 2.9 Å", "on_the_relaxed_bare_face": "each element's outermost atom lies at a depth of 0.0 Å for Zr and 0.8 Å for W", "note": "The lattice lengths are the unstrained crystal's, and the bare levels the strained film's.", "bare_work_function_eV": 3.79}, "fit": "2 cells of ZrW₂(100) on 5 of CdO(100), with [010] along [01-3], in 55.4 Å² and 142 atoms; the film is strained by −2.2% and −2.2% in the plane and +2.1% along its normal", "values": {"electron_barrier_eV": -1.1, "hole_barrier_eV": 1.98, "work_of_separation_J_per_m2": 3.43, "shortest_distance_across_A": 1.95, "interface_dipole_eV": 0.05}, "standard_errors": {"electron_barrier_eV": 1.1, "hole_barrier_eV": 1.1, "interface_dipole_eV": 1.1}, "definitions": {"electron_barrier_eV": "The substrate's conduction edge less the Fermi level.", "hole_barrier_eV": "The Fermi level less the substrate's valence edge.", "work_of_separation_J_per_m2": "The energy to part the interface into two relaxed slabs, with the film still strained.", "shortest_distance_across_A": "The shortest distance between an atom of the substrate and one of the film.", "interface_dipole_eV": "How far joining raises the film's levels against the substrate's, from where a common vacuum level puts them.", "standard_errors": "Rough allowances for tied endings, a field in a slab, charge in r²SCAN's bands or a semimetal's gap on the k-mesh. They aren't statistical, and leave out the method's own error."}, "search": ["the learned potential PET-MAD, with D3's dispersion, relaxed 32 placings of 2 pairs of endings, and has a work of separation of 3.27 J/m² for this one", "CdO ends, before relaxing and in one cell of its face, in CdO, CdO at 2.4 Å", "ZrW₂ ends, before relaxing and in one cell of its face, in Zr, W₂ at 1.0 Å, Zr at 1.9 Å, W₂ at 2.9 Å"], "other_endings": ["in the same DFT with ZrW₂ ending in W₂, Zr at 1.0 Å, W₂ at 1.9 Å, Zr at 2.9 Å, which ranks 0.43 J/m² behind: electron barrier −1.06 eV, hole barrier 1.93 eV, dipole +0.39 eV and work of separation 3.00 J/m², with a bare work function of 4.17 eV for ZrW₂ and W–O nearest across (its joined cell's furthest atom, of O, moved 1.86 Å; less sure, for charge in r²SCAN's own bands, a negative barrier and a rearranged joined cell)"], "bonding": "shortest distance across 1.95 Å (Zr–O, the film's atom first); contacts within 1.17 times their covalent radii and 0.7 Å of both atoms' shortest: Zr–O 10.8 per nm² at 1.95–2.21 Å, W–O 3.6 per nm² at 2.07–2.09 Å, W–Cd 7.2 per nm² at 2.93–3.20 Å", "structure": {"cell_A": [[3.327, 6.655, 0.0], [-6.655, 3.327, 0.0], [0.0, 0.0, 50.4]], "symbols": "Cd O Cd O Cd O Cd O Cd O Cd O Cd O Cd O Cd O Cd O Cd O Cd O Cd O Cd O Cd O Cd O Cd O Cd O Cd O Cd O Cd O Cd O Cd O Cd O Cd O Cd O Cd O Cd O Cd O Cd O Cd O Cd O Cd O Cd O Cd O Cd O Cd O Cd O Cd O Cd O Cd O Cd O Cd O Cd O Cd O Cd O Cd O Cd O Cd O Cd O W W Zr W W Zr W W Zr W W Zr W W Zr W W Zr W W Zr W W Zr W W Zr W W Zr W W Zr W W Zr W W Zr W W Zr", "substrate_atoms": 100, "positions_from_the_learned_potential_A": [[-1.66, 4.99, 7.48], [-3.33, 3.33, 7.47], [-3.33, 3.33, 9.8], [-1.67, 4.99, 9.82], [-1.66, 4.99, 12.14], [-3.33, 3.33, 12.14], [-3.33, 3.33, 14.5], [-1.66, 4.99, 14.5], [-1.66, 4.99, 16.85], [-3.33, 3.33, 16.85], [-3.33, 3.33, 19.2], [-1.66, 4.99, 19.2], [-1.66, 4.99, 21.55], [-3.33, 3.33, 21.55], [-3.33, 3.33, 23.91], [-1.66, 4.99, 23.91], [-1.71, 4.97, 26.15], [-3.39, 3.3, 26.46], [-3.39, 3.58, 28.7], [-1.79, 5.14, 28.36], [-1.66, 8.32, 7.48], [-3.33, 6.65, 7.47], [-3.33, 6.65, 9.8], [-1.67, 8.32, 9.82], [-1.66, 8.32, 12.14], [-3.33, 6.65, 12.14], [-3.33, 6.65, 14.5], [-1.66, 8.32, 14.5], [-1.66, 8.32, 16.85], [-3.33, 6.65, 16.85], [-3.33, 6.65, 19.2], [-1.66, 8.32, 19.2], [-1.66, 8.32, 21.55], [-3.33, 6.65, 21.55], [-3.33, 6.65, 23.91], [-1.66, 8.32, 23.91], [-1.61, 8.35, 26.16], [-3.34, 6.73, 26.26], [-2.56, 7.15, 28.48], [-1.04, 7.68, 30.46], [-4.99, 4.99, 7.48], [-3.33, 9.98, 7.47], [3.32, 6.65, 9.8], [-5.0, 4.99, 9.82], [-4.99, 4.99, 12.14], [0.0, 0.0, 12.14], [0.0, 0.0, 14.5], [-4.99, 4.99, 14.5], [-4.99, 4.99, 16.85], [0.0, 0.0, 16.85], [0.0, 0.0, 19.2], [-4.99, 4.99, 19.2], [-4.99, 4.99, 21.55], [0.0, 0.0, 21.55], [0.0, 0.0, 23.91], [-4.99, 4.99, 23.91], [-5.02, 5.06, 26.26], [-6.64, 3.35, 26.34], [-3.17, 9.86, 28.67], [-5.17, 5.22, 28.6], [1.66, 4.99, 7.48], [-0.0, 3.33, 7.47], [-0.0, 3.33, 9.8], [1.66, 4.99, 9.82], [1.66, 4.99, 12.14], [-0.0, 3.33, 12.14], [-0.0, 3.33, 14.5], [1.66, 4.99, 14.5], [1.66, 4.99, 16.85], [-0.0, 3.33, 16.85], [-0.0, 3.33, 19.2], [1.66, 4.99, 19.2], [1.66, 4.99, 21.55], [-0.0, 3.33, 21.55], [-0.0, 3.33, 23.91], [1.66, 4.99, 23.91], [1.7, 4.96, 26.15], [-0.06, 3.32, 26.45], [-0.47, 3.17, 28.77], [-3.32, 6.93, 30.54], [-1.66, 1.66, 7.48], [-0.0, 6.65, 7.47], [-0.0, 6.65, 9.8], [-1.67, 1.66, 9.82], [-1.66, 1.66, 12.14], [-0.0, 6.65, 12.14], [-0.0, 6.65, 14.5], [-1.66, 1.66, 14.5], [-1.66, 1.66, 16.85], [-0.0, 6.65, 16.85], [-0.0, 6.65, 19.2], [-1.66, 1.66, 19.2], [-1.66, 1.66, 21.55], [-0.0, 6.65, 21.55], [-0.0, 6.65, 23.91], [-1.66, 1.66, 23.91], [-1.69, 1.62, 26.25], [0.07, 6.57, 26.37], [0.39, 5.75, 28.53], [-1.77, 1.28, 28.61], [0.9, 2.01, 42.93], [-3.12, 6.22, 42.93], [-2.78, 9.11, 42.09], [1.8, 3.7, 41.15], [-4.02, 4.53, 41.15], [-0.28, 1.62, 40.18], [2.63, 5.36, 39.22], [-4.86, 2.87, 39.22], [-4.44, 5.78, 38.25], [0.13, 0.37, 37.27], [-0.7, 2.87, 37.27], [-3.61, 3.29, 36.3], [0.98, 2.03, 35.35], [-3.18, 6.21, 35.31], [-1.11, 4.14, 34.38], [1.77, 3.71, 33.43], [-4.03, 4.54, 33.39], [-0.27, 1.61, 32.65], [2.62, 5.32, 31.37], [-4.84, 2.78, 31.41], [-4.8, 5.63, 30.52], [-0.77, 7.01, 42.93], [-1.45, 1.23, 42.93], [-1.11, 4.12, 42.09], [-3.19, 2.04, 41.15], [0.97, 6.19, 41.15], [-1.94, 6.61, 40.18], [-2.36, 3.7, 39.22], [0.13, 4.53, 39.22], [0.55, 7.44, 38.25], [-1.53, 5.36, 37.27], [-2.36, 7.86, 37.27], [1.38, 4.95, 36.3], [-0.71, 7.03, 35.31], [-1.53, 1.19, 35.35], [-2.78, 9.08, 34.31], [-3.18, 2.06, 33.44], [0.97, 6.21, 33.37], [-1.93, 6.61, 32.22], [-2.29, 3.74, 31.55], [0.11, 4.49, 31.46], [0.94, 7.74, 30.53]], "relaxed_positions_A": [[-1.66, 4.99, 7.48], [-3.33, 3.33, 7.47], [-3.33, 3.33, 9.8], [-1.67, 4.99, 9.82], [-1.66, 4.99, 12.14], [-3.33, 3.33, 12.14], [-3.33, 3.33, 14.5], [-1.66, 4.99, 14.5], [-1.66, 4.99, 16.85], [-3.33, 3.33, 16.85], [-3.33, 3.33, 19.2], [-1.66, 4.99, 19.2], [-1.66, 4.99, 21.55], [-3.33, 3.33, 21.55], [-3.33, 3.33, 23.91], [-1.66, 4.99, 23.91], [-1.7, 4.96, 26.17], [-3.37, 3.3, 26.42], [-3.42, 3.56, 28.7], [-1.79, 5.11, 28.38], [-1.66, 8.32, 7.48], [-3.33, 6.65, 7.47], [-3.33, 6.65, 9.8], [-1.67, 8.32, 9.82], [-1.66, 8.32, 12.14], [-3.33, 6.65, 12.14], [-3.33, 6.65, 14.5], [-1.66, 8.32, 14.5], [-1.66, 8.32, 16.85], [-3.33, 6.65, 16.85], [-3.33, 6.65, 19.2], [-1.66, 8.32, 19.2], [-1.66, 8.32, 21.55], [-3.33, 6.65, 21.55], [-3.33, 6.65, 23.91], [-1.66, 8.32, 23.91], [-1.62, 8.36, 26.17], [-3.36, 6.69, 26.21], [-2.5, 7.16, 28.45], [-1.05, 7.68, 30.47], [-4.99, 4.99, 7.48], [-3.33, 9.98, 7.47], [3.32, 6.65, 9.8], [-5.0, 4.99, 9.82], [-4.99, 4.99, 12.14], [0.0, 0.0, 12.14], [0.0, 0.0, 14.5], [-4.99, 4.99, 14.5], [-4.99, 4.99, 16.85], [0.0, 0.0, 16.85], [0.0, 0.0, 19.2], [-4.99, 4.99, 19.2], [-4.99, 4.99, 21.55], [0.0, 0.0, 21.55], [0.0, 0.0, 23.91], [-4.99, 4.99, 23.91], [-5.03, 5.06, 26.27], [-6.65, 3.35, 26.3], [-3.14, 9.89, 28.75], [-5.18, 5.23, 28.58], [1.66, 4.99, 7.48], [-0.0, 3.33, 7.47], [-0.0, 3.33, 9.8], [1.66, 4.99, 9.82], [1.66, 4.99, 12.14], [0.0, 3.33, 12.14], [0.0, 3.33, 14.5], [1.66, 4.99, 14.5], [1.66, 4.99, 16.85], [0.0, 3.33, 16.85], [0.0, 3.33, 19.2], [1.66, 4.99, 19.2], [1.66, 4.99, 21.55], [0.0, 3.33, 21.55], [0.0, 3.33, 23.91], [1.66, 4.99, 23.91], [1.71, 4.95, 26.16], [-0.06, 3.32, 26.36], [-0.53, 3.13, 28.94], [-3.29, 6.97, 30.53], [-1.66, 1.66, 7.48], [-0.0, 6.65, 7.47], [-0.0, 6.65, 9.8], [-1.67, 1.66, 9.82], [-1.66, 1.66, 12.14], [0.0, 6.65, 12.14], [0.0, 6.65, 14.5], [-1.66, 1.66, 14.5], [-1.66, 1.66, 16.85], [0.0, 6.65, 16.85], [0.0, 6.65, 19.2], [-1.66, 1.66, 19.2], [-1.66, 1.66, 21.55], [0.0, 6.65, 21.55], [0.0, 6.65, 23.91], [-1.66, 1.66, 23.91], [-1.69, 1.62, 26.28], [0.07, 6.55, 26.33], [0.4, 5.69, 28.54], [-1.79, 1.24, 28.61], [0.93, 2.06, 42.97], [-3.09, 6.26, 42.97], [-2.75, 9.15, 42.13], [1.83, 3.74, 41.19], [-3.99, 4.57, 41.19], [-0.25, 1.66, 40.22], [2.66, 5.41, 39.26], [-4.83, 2.91, 39.26], [-4.42, 5.82, 38.29], [0.16, 0.42, 37.31], [-0.67, 2.91, 37.31], [-3.58, 3.33, 36.34], [1.01, 2.08, 35.37], [-3.15, 6.24, 35.34], [-1.08, 4.18, 34.4], [1.8, 3.75, 33.42], [-4.02, 4.57, 33.4], [-0.24, 1.67, 32.63], [2.63, 5.37, 31.42], [-4.81, 2.84, 31.4], [-4.75, 5.68, 30.49], [-0.74, 7.05, 42.97], [-1.42, 1.27, 42.97], [-1.08, 4.16, 42.13], [-3.16, 2.08, 41.19], [1.0, 6.23, 41.19], [-1.92, 6.65, 40.22], [-2.33, 3.74, 39.26], [0.16, 4.57, 39.26], [0.58, 7.49, 38.29], [-1.5, 5.41, 37.31], [-2.33, 7.9, 37.31], [1.41, 4.99, 36.34], [-0.68, 7.07, 35.34], [-1.5, 1.24, 35.38], [-2.75, 9.13, 34.36], [-3.16, 2.1, 33.44], [1.01, 6.25, 33.39], [-1.91, 6.66, 32.23], [-2.29, 3.76, 31.54], [0.14, 4.55, 31.41], [0.92, 7.72, 30.54]], "largest_force_eV_per_A": 0.015}, "notes_on_the_results": {"warnings": ["r²SCAN all but closes CdO's gap, so its edges are less sure.", "The Fermi level has reached r²SCAN's own conduction band, whose carriers hold it back, so the barriers are less sure. The edges are read just behind the relaxed atoms.", "A negative barrier's size isn't reliable, since the edges were corrected after the charge had settled, and the k-mesh misses the band's extremum. It means that there is little or no barrier, and that the other is about the gap.", "The joined cell has rearranged, moving an atom of O in CdO by 2.9 Å, and another search could end elsewhere.", "The crystals have begun to react or mix, and the values include that. These atoms have lost at least half of their shortest bonds to their own crystal, and are bonded to the other: 2 O of CdO (from Cd to Zr)."]}, "run_times": ["structure search with the learned potential PET-MAD and D3 (142 atoms): 186 s on 16 vCPUs (Intel Xeon).", "r²SCAN+rVV10 potentials and edges of a bulk crystal in our DFT code (2 atoms): 6 s on 16 vCPUs (AMD EPYC).", "HSE06 band edges of a bulk crystal in our DFT code (2 atoms): 5 s on 16 vCPUs (AMD EPYC).", "r²SCAN+rVV10 relaxation of a slab in our DFT code, 5 runs (42 to 142 atoms): 43 to 756 s each on 16 vCPUs (AMD EPYC, Intel Xeon).", "r²SCAN+rVV10 single point of a slab in our DFT code, 5 runs (42 to 142 atoms): 21 to 375 s each on 16 vCPUs (AMD EPYC, Intel Xeon)."]}